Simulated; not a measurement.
{"material": "Pnma Sr₂Si(100) on I4₁/amd ThSiO₄(110)", "family": "junctions of semiconductors and insulators", "design": {"substrate": "ThSiO4", "film": "Sr2Si", "fit": 1}, "method": "One abrupt interface between two stoichiometric slabs in vacuum, at 0 K, with the film strained to the substrate. Indices are on the axes of each space group's standard setting. Each crystal was relaxed beforehand in r²SCAN+rVV10 in VASP. The learned potential PET-MAD ranked its faces and endings, and with D3 chose the arrangement, and but for magnetic metals and some other magnets set the film's thinning and inner displacements and each slab's far face, which DFT holds as they are. r²SCAN+rVV10 in our DFT code (PAW, 480 eV, dipole correction) relaxed up to 6 Å on each side of the interface, and the same atoms of each slab alone, for up to three pairs of endings. The values are those of the pair with the highest work of separation less the cost of its two cuts, which is the potential's less what the bare slabs gain in DFT. Band edges are those of the unstrained bulk crystals in HSE06, plus any spin–orbit shift from r²SCAN in VASP, lined up by the atoms' potentials in each slab's middle, and followed to the interface along any field there.", "check_against_measurements": {"summary": "The valence offsets were compared with published measurements on 103 pairs, whatever face was measured, and the conduction offsets on 40, many of them derived from measured gaps. They were 0.91 and 0.93 eV off (root mean square). Half of the valence offsets were within 0.38 eV, but 19 missed by over 1 eV, and the worst by 3.9 eV. Sorted afterwards, those with a face that is said to be made neutral by a partly filled plane, or with a warning of a field, did no better than predicting no change, and those with a gap of over 6 eV were about 1.2 eV off. The work and the dipole are unchecked. About a fifth of the library was added after this comparison: most of its magnets, ordered alloys and semimetals, every crystal of over 24 atoms, and those with Pr, Nd or a noble gas.", "properties": {"valence offset": {"bar": "missed, with a mean error in a change of 0.92 eV, against a bar of 0.35 and 1.76 for predicting no change", "least_change_taken_as_resolved": "0.95 eV"}, "conduction offset": {"bar": "missed, with a mean error in a change of 0.70 eV, against a bar of 0.35 and 1.42 for predicting no change", "least_change_taken_as_resolved": "0.95 eV"}}}, "known_limit": "Our DFT code often warns that a k-mesh, which is shifted off Γ, lacks the crystal's symmetry. For 107 bulk crystals with that warning, the HSE06 gaps were within 0.1 eV of VASP's. Its effect on the slabs is untested.", "warnings": ["Nothing tests how far the two crystals would react in time, or whether this interface could be grown. Other faces, endings or oxygen contents can give very different values."], "caution": "Some of these results are doubtful; see the notes after them.", "substrate": {"formula": "ThSiO4", "space_group": "I4_1/amd", "lattice_lengths_A": [7.125, 7.125, 6.331], "face": "(110)", "cells_in_the_ending": 1, "outer_planes_before_relaxing": "O₂, ThSi at 0.9 Å, O₂ at 1.8 Å, O₂ at 2.5 Å", "on_the_relaxed_bare_face": "each element's outermost atom lies at a depth of 0.0 Å for O, 0.8 Å for Si and 1.0 Å for Th", "hse06_gap_eV": 6.8, "r2scan_rvv10_gap_without_spin_orbit_coupling_eV": 5.6, "spin_orbit_coupling_included": true, "bare_ionisation_energy_eV": 8.48, "bare_electron_affinity_eV": 1.68}, "film": {"formula": "Sr2Si", "space_group": "Pnma", "lattice_lengths_A": [8.091, 5.12, 9.56], "face": "(100)", "cells_in_the_ending": 1, "outer_planes_before_relaxing": "Sr, Sr at 1.1 Å, Si₂ at 1.9 Å, Sr at 2.7 Å", "on_the_relaxed_bare_face": "each element's outermost atom lies at a depth of 0.0 Å for Sr and 1.2 Å for Si", "note": "The lattice lengths are the unstrained crystal's, and the bare levels the strained film's.", "hse06_gap_eV": 0.79, "r2scan_rvv10_gap_without_spin_orbit_coupling_eV": 0.59, "spin_orbit_coupling_included": true, "bare_ionisation_energy_eV": 2.33, "bare_electron_affinity_eV": 1.53}, "fit": "2 cells of Sr₂Si(100) on 3 of ThSiO₄(110), with [010] along [1-10], in 95.7 Å² and 216 atoms; the film is strained by −0.7% and −1.6% in the plane and +0.9% along its normal", "values": {"valence_offset_eV": 5.19, "conduction_offset_eV": -0.82, "work_of_separation_J_per_m2": 0.89, "shortest_distance_across_A": 2.39, "interface_dipole_eV": -0.97, "alignment": "straddling (type I), with the lower conduction edge in Sr₂Si and the higher valence edge in Sr₂Si"}, "standard_errors": {}, "definitions": {"valence_offset_eV": "The film's valence edge less the substrate's.", "conduction_offset_eV": "The film's conduction edge less the substrate's.", "work_of_separation_J_per_m2": "The energy to part the interface into two relaxed slabs, with the film still strained.", "shortest_distance_across_A": "The shortest distance between an atom of the substrate and one of the film.", "interface_dipole_eV": "How far joining raises the film's levels against the substrate's, from where a common vacuum level puts them."}, "search": ["the learned potential PET-MAD, with D3's dispersion, relaxed 32 placings, and has a work of separation of 1.11 J/m² for this one", "ThSiO₄ ends, before relaxing and in one cell of its face, in O₂, ThSi at 0.9 Å, O₂ at 1.8 Å, O₂ at 2.5 Å", "Sr₂Si ends, before relaxing and in one cell of its face, in Sr, Sr at 1.1 Å, Si₂ at 1.9 Å, Sr at 2.7 Å"], "other_endings": [], "bonding": "shortest distance across 2.39 Å (Sr–O, the film's atom first); contacts within 1.17 times their covalent radii and 0.7 Å of both atoms' shortest: Sr–O 8.4 per nm² at 2.39–2.78 Å, Sr–Si 1.0 per nm² at 3.11 Å, Si–Th 2.1 per nm² at 3.28–3.48 Å", "structure": {"cell_A": [[-8.531, 5.36, 0.0], [-0.786, -10.721, 0.0], [0.0, 0.0, 57.6]], "symbols": "O O Th Si O O O O Th Si O O O O Th Si O O O O Th Si O O O O Th Si O O O O Th Si O O O O Th Si O O O O Th Si O O O O Th Si O O O O Th Si O O O O Th Si O O O O Th Si O O O O Th Si O O O O Th Si O O O O Th Si O O O O Th Si O O O O Th Si O O O O Th Si O O O O Th Si O O O O Th Si O O O O Th Si O O O O Th Si O O O O Th Si O O O O Th Si O O Sr Sr Si Si Sr Sr Sr Sr Si Si Sr Sr Sr Sr Si Si Sr Sr Sr Sr Si Si Sr Sr Sr Sr Si Si Sr Sr Sr Sr Si Si Sr Sr Sr Sr Si Si Sr Sr Sr Sr Si Si Sr Sr Sr Sr Si Si Sr Sr Sr Sr Si Si Sr Sr Sr Sr Si Si Sr Sr Sr Sr Si Si Sr Sr", "substrate_atoms": 144, "positions_from_the_learned_potential_A": [[-7.32, 1.27, 6.62], [-4.57, -1.27, 6.61], [-8.92, -0.0, 7.58], [-4.66, -2.68, 7.42], [-8.61, 2.39, 8.36], [-3.29, -2.38, 8.37], [-2.03, -4.98, 9.14], [-1.34, -0.38, 9.15], [-1.68, -2.68, 10.02], [-3.37, -5.36, 10.02], [-3.56, -4.01, 10.91], [-8.34, 4.01, 10.92], [-2.78, -1.36, 11.64], [-0.59, -4.0, 11.64], [-4.66, -2.68, 12.52], [-8.92, 0.0, 12.52], [-4.29, -0.41, 13.42], [-7.61, 0.41, 13.42], [-0.37, -2.27, 14.15], [-2.99, -3.09, 14.15], [-3.37, -5.36, 15.04], [-1.68, -2.68, 15.04], [-1.88, -1.32, 15.93], [-1.48, -4.04, 15.93], [-7.04, 1.32, 16.67], [-4.86, -1.32, 16.67], [-0.39, -5.36, 17.56], [-4.66, -2.68, 17.56], [-8.55, 2.27, 18.45], [-3.35, -2.27, 18.45], [-2.06, -4.95, 19.19], [-1.31, -0.41, 19.19], [-1.68, -2.68, 20.08], [-3.37, -5.36, 20.08], [-3.56, -4.02, 21.0], [-8.32, 4.01, 20.98], [-2.8, -1.36, 21.8], [-0.59, -3.99, 21.68], [-4.66, -2.7, 22.59], [-8.91, -0.0, 22.52], [-4.35, -0.42, 23.58], [-7.57, 0.41, 23.38], [-0.44, -2.11, 23.96], [-3.05, -3.08, 24.36], [-3.18, -5.38, 25.07], [-1.57, -2.73, 24.97], [-1.5, -1.55, 26.12], [-1.14, -4.15, 25.59], [-2.16, -9.45, 6.62], [-7.16, 4.09, 6.61], [-2.97, -0.0, 7.58], [-7.24, 2.68, 7.42], [-3.44, -8.33, 8.36], [-5.88, 2.98, 8.37], [-4.61, 0.38, 9.14], [-4.71, -5.74, 9.15], [-5.05, -8.04, 10.02], [-5.95, 0.0, 10.02], [-6.14, 1.35, 10.91], [-3.18, -6.71, 10.92], [-6.15, -6.72, 11.64], [-3.17, 1.36, 11.64], [-7.24, 2.68, 12.52], [-2.97, 0.0, 12.52], [-7.65, -5.77, 13.42], [-1.66, 0.41, 13.42], [-3.74, -7.63, 14.15], [-5.58, 2.27, 14.15], [-5.95, 0.0, 15.04], [-5.05, -8.04, 15.04], [-5.25, -6.68, 15.93], [-4.07, 1.32, 15.93], [-1.88, -9.4, 16.67], [-7.44, 4.04, 16.67], [-2.97, 0.0, 17.56], [-7.24, 2.68, 17.56], [-3.39, -8.45, 18.45], [-5.93, 3.09, 18.45], [-4.64, 0.41, 19.19], [-4.68, -5.77, 19.19], [-4.27, 2.68, 20.08], [-5.95, 0.0, 20.08], [-6.14, 1.37, 20.95], [-3.18, -6.72, 20.96], [-6.1, -6.7, 21.79], [-3.23, 1.33, 21.76], [-7.2, 2.7, 22.54], [-3.04, -0.01, 22.67], [-7.59, -5.77, 23.63], [-1.75, 0.42, 23.6], [-3.69, -7.7, 24.31], [-5.62, 2.3, 24.32], [-6.08, 0.01, 25.04], [-4.25, 2.64, 25.22], [-5.0, -6.69, 26.13], [-4.28, 1.24, 26.11], [-4.74, -4.09, 6.62], [-1.99, -6.63, 6.61], [-6.34, -5.36, 7.58], [-2.08, -8.04, 7.42], [-6.03, -2.97, 8.36], [-0.71, -7.74, 8.37], [-7.98, -4.98, 9.14], [-7.29, -0.38, 9.15], [-7.63, -2.68, 10.02], [-9.32, -5.36, 10.02], [-0.98, -9.37, 10.91], [-5.76, -1.35, 10.92], [-8.73, -1.36, 11.64], [-6.53, -4.0, 11.64], [-2.08, -8.04, 12.52], [-6.34, -5.36, 12.52], [-1.7, -5.77, 13.42], [-5.03, -4.95, 13.42], [-6.32, -2.27, 14.15], [-8.94, -3.09, 14.15], [-0.79, -10.72, 15.04], [-7.63, -2.68, 15.04], [-7.83, -1.32, 15.93], [-7.43, -4.04, 15.93], [-4.46, -4.04, 16.67], [-2.28, -6.68, 16.67], [-6.34, -5.36, 17.56], [-2.08, -8.04, 17.56], [-5.97, -3.09, 18.45], [-0.77, -7.63, 18.45], [-8.01, -4.95, 19.19], [-7.26, -0.41, 19.19], [-7.63, -2.68, 20.08], [-0.79, -10.72, 20.08], [-1.0, -9.37, 20.97], [-5.76, -1.34, 21.0], [-8.74, -1.35, 21.65], [-6.51, -4.01, 21.82], [-2.13, -8.06, 22.52], [-6.29, -5.36, 22.71], [-1.7, -5.79, 23.41], [-4.98, -4.96, 23.63], [-6.26, -2.32, 24.34], [-8.89, -3.21, 23.92], [-0.04, 0.01, 25.02], [-7.76, -2.62, 24.93], [-8.11, -1.18, 25.56], [-7.89, -3.81, 26.06], [-0.48, -0.81, 50.99], [-2.55, -4.12, 50.54], [-7.85, 1.64, 49.73], [-4.02, -6.46, 49.27], [-7.0, -6.47, 48.62], [-0.77, -6.03, 47.66], [-1.14, -1.88, 47.29], [-4.16, -6.69, 46.12], [-6.42, 3.92, 45.41], [-2.55, -4.12, 45.33], [-8.04, 1.36, 44.56], [-1.53, -7.23, 43.49], [-0.39, -0.67, 43.16], [-2.42, -3.9, 42.09], [-7.91, 1.58, 41.33], [-4.04, -6.46, 41.25], [-7.08, -6.58, 40.48], [-0.79, -6.03, 39.41], [-1.14, -1.87, 39.08], [-4.17, -6.68, 38.01], [-6.42, 3.92, 37.25], [-2.55, -4.12, 37.17], [-8.04, 1.36, 36.4], [-1.53, -7.23, 35.33], [-0.39, -0.67, 35.0], [-2.42, -3.9, 33.93], [-7.91, 1.58, 33.16], [-4.04, -6.46, 33.09], [-6.93, -6.58, 32.26], [-1.34, -5.99, 31.11], [-0.98, -1.67, 30.99], [-4.55, -7.45, 28.51], [-6.72, 3.87, 29.19], [-2.91, -4.7, 28.4], [-8.76, 1.99, 27.72], [-0.69, -7.22, 27.56], [-4.74, 1.87, 50.99], [-6.81, -1.44, 50.54], [-3.58, -1.04, 49.73], [-8.29, -3.78, 49.27], [-2.74, -9.15, 48.62], [-5.03, -3.35, 47.66], [-5.41, 0.8, 47.29], [-8.43, -4.01, 46.12], [-2.16, 1.24, 45.41], [-6.81, -1.44, 45.33], [-3.77, -1.32, 44.56], [-5.8, -4.55, 43.49], [-4.66, 2.01, 43.16], [-6.69, -1.22, 42.09], [-3.64, -1.1, 41.33], [-8.3, -3.78, 41.25], [-2.82, -9.26, 40.48], [-5.05, -3.35, 39.41], [-5.41, 0.81, 39.08], [-8.43, -4.0, 38.01], [-2.16, 1.24, 37.25], [-6.81, -1.44, 37.17], [-3.77, -1.32, 36.4], [-5.8, -4.55, 35.33], [-4.66, 2.01, 35.0], [-6.69, -1.22, 33.93], [-3.64, -1.1, 33.16], [-8.3, -3.78, 33.09], [-2.93, -9.21, 32.17], [-4.69, -3.38, 30.87], [-5.83, 0.75, 30.72], [-8.18, -3.97, 30.07], [-2.44, -9.58, 29.1], [-6.36, -1.49, 28.67], [-3.38, -0.77, 27.58], [-6.0, -4.57, 27.32]], "relaxed_positions_A": [[-7.32, 1.27, 6.62], [-4.57, -1.27, 6.61], [-8.92, -0.0, 7.58], [-4.66, -2.68, 7.42], [-8.61, 2.39, 8.36], [-3.29, -2.38, 8.37], [-2.03, -4.98, 9.14], [-1.34, -0.38, 9.15], [-1.68, -2.68, 10.02], [-3.37, -5.36, 10.02], [-3.56, -4.01, 10.91], [-8.34, 4.01, 10.92], [-2.78, -1.36, 11.64], [-0.59, -4.0, 11.64], [-4.66, -2.68, 12.52], [-8.92, 0.0, 12.52], [-4.29, -0.41, 13.42], [-7.61, 0.41, 13.42], [-0.37, -2.27, 14.15], [-2.99, -3.09, 14.15], [-3.37, -5.36, 15.04], [-1.68, -2.68, 15.04], [-1.88, -1.32, 15.93], [-1.48, -4.04, 15.93], [-7.04, 1.32, 16.67], [-4.86, -1.32, 16.67], [-0.39, -5.36, 17.56], [-4.66, -2.68, 17.56], [-8.55, 2.27, 18.45], [-3.35, -2.27, 18.45], [-2.06, -4.95, 19.19], [-1.31, -0.41, 19.19], [-1.68, -2.68, 20.08], [-3.37, -5.36, 20.08], [-3.56, -4.01, 20.98], [-8.32, 4.01, 20.97], [-2.8, -1.36, 21.78], [-0.59, -3.99, 21.68], [-4.66, -2.69, 22.63], [-8.9, 0.0, 22.55], [-4.36, -0.43, 23.57], [-7.56, 0.44, 23.4], [-0.4, -2.1, 23.99], [-3.01, -3.09, 24.3], [-3.14, -5.37, 25.16], [-1.56, -2.71, 24.98], [-1.61, -1.49, 26.06], [-1.09, -4.12, 25.59], [-2.16, -9.45, 6.62], [-7.16, 4.09, 6.61], [-2.97, -0.0, 7.58], [-7.24, 2.68, 7.42], [-3.44, -8.33, 8.36], [-5.88, 2.98, 8.37], [-4.61, 0.38, 9.14], [-4.71, -5.74, 9.15], [-5.05, -8.04, 10.02], [-5.95, 0.0, 10.02], [-6.14, 1.35, 10.91], [-3.18, -6.71, 10.92], [-6.15, -6.72, 11.64], [-3.17, 1.36, 11.64], [-7.24, 2.68, 12.52], [-2.97, 0.0, 12.52], [-7.65, -5.77, 13.42], [-1.66, 0.41, 13.42], [-3.74, -7.63, 14.15], [-5.58, 2.27, 14.15], [-5.95, 0.0, 15.04], [-5.05, -8.04, 15.04], [-5.25, -6.68, 15.93], [-4.07, 1.32, 15.93], [-1.88, -9.4, 16.67], [-7.44, 4.04, 16.67], [-2.97, 0.0, 17.56], [-7.24, 2.68, 17.56], [-3.39, -8.45, 18.45], [-5.93, 3.09, 18.45], [-4.64, 0.41, 19.19], [-4.68, -5.77, 19.19], [-4.27, 2.68, 20.08], [-5.95, 0.0, 20.08], [-6.14, 1.38, 20.94], [-3.18, -6.73, 20.94], [-6.09, -6.7, 21.78], [-3.24, 1.33, 21.75], [-7.18, 2.7, 22.59], [-3.04, -0.01, 22.68], [-7.59, -5.77, 23.62], [-1.74, 0.41, 23.57], [-3.67, -7.72, 24.3], [-5.61, 2.32, 24.32], [-6.09, -0.0, 25.18], [-4.24, 2.64, 25.22], [-4.99, -6.7, 26.11], [-4.23, 1.23, 26.06], [-4.74, -4.09, 6.62], [-1.99, -6.63, 6.61], [-6.34, -5.36, 7.58], [-2.08, -8.04, 7.42], [-6.03, -2.97, 8.36], [-0.71, -7.74, 8.37], [-7.98, -4.98, 9.14], [-7.29, -0.38, 9.15], [-7.63, -2.68, 10.02], [-9.32, -5.36, 10.02], [-0.98, -9.37, 10.91], [-5.76, -1.35, 10.92], [-8.73, -1.36, 11.64], [-6.53, -4.0, 11.64], [-2.08, -8.04, 12.52], [-6.34, -5.36, 12.52], [-1.7, -5.77, 13.42], [-5.03, -4.95, 13.42], [-6.32, -2.27, 14.15], [-8.94, -3.09, 14.15], [-0.79, -10.72, 15.04], [-7.63, -2.68, 15.04], [-7.83, -1.32, 15.93], [-7.43, -4.04, 15.93], [-4.46, -4.04, 16.67], [-2.28, -6.68, 16.67], [-6.34, -5.36, 17.56], [-2.08, -8.04, 17.56], [-5.97, -3.09, 18.45], [-0.77, -7.63, 18.45], [-8.01, -4.95, 19.19], [-7.26, -0.41, 19.19], [-7.63, -2.68, 20.08], [-0.79, -10.72, 20.08], [-1.0, -9.36, 20.95], [-5.75, -1.36, 20.98], [-8.71, -1.35, 21.66], [-6.52, -4.01, 21.8], [-2.14, -8.06, 22.55], [-6.29, -5.36, 22.71], [-1.7, -5.8, 23.4], [-4.98, -4.94, 23.61], [-6.28, -2.32, 24.32], [-8.91, -3.25, 23.9], [-0.06, 0.0, 25.13], [-7.78, -2.62, 24.9], [-8.21, -1.18, 25.47], [-7.9, -3.78, 26.06], [-0.48, -0.77, 50.86], [-2.56, -4.08, 50.4], [-7.85, 1.68, 49.6], [-4.03, -6.42, 49.14], [-7.01, -6.42, 48.48], [-0.78, -5.99, 47.53], [-1.15, -1.84, 47.15], [-4.17, -6.64, 45.98], [-6.43, 3.97, 45.27], [-2.55, -4.08, 45.2], [-8.04, 1.41, 44.43], [-1.54, -7.19, 43.36], [-0.4, -0.62, 43.03], [-2.43, -3.86, 41.96], [-7.91, 1.62, 41.19], [-4.04, -6.42, 41.12], [-7.09, -6.54, 40.35], [-0.79, -5.99, 39.28], [-1.15, -1.83, 38.95], [-4.17, -6.63, 37.88], [-6.43, 3.97, 37.11], [-2.55, -4.08, 37.04], [-8.04, 1.41, 36.27], [-1.54, -7.19, 35.2], [-0.4, -0.62, 34.87], [-2.43, -3.86, 33.8], [-7.91, 1.62, 33.03], [-4.04, -6.42, 32.96], [-6.96, -6.57, 32.11], [-1.36, -6.03, 31.09], [-1.03, -1.64, 30.85], [-4.56, -7.34, 28.54], [-6.77, 3.88, 29.03], [-2.96, -4.6, 28.35], [-8.6, 1.74, 27.76], [-0.76, -7.22, 27.51], [-4.75, 1.91, 50.86], [-6.82, -1.4, 50.4], [-3.59, -1.0, 49.6], [-8.3, -3.74, 49.14], [-2.74, -9.1, 48.48], [-5.04, -3.31, 47.53], [-5.42, 0.84, 47.15], [-8.44, -3.96, 45.98], [-2.16, 1.29, 45.27], [-6.82, -1.4, 45.2], [-3.78, -1.27, 44.43], [-5.81, -4.51, 43.36], [-4.67, 2.06, 43.03], [-6.69, -1.18, 41.96], [-3.65, -1.06, 41.19], [-8.31, -3.73, 41.12], [-2.82, -9.22, 40.35], [-5.06, -3.31, 39.28], [-5.41, 0.85, 38.95], [-8.44, -3.95, 37.88], [-2.16, 1.29, 37.11], [-6.82, -1.4, 37.04], [-3.78, -1.27, 36.27], [-5.81, -4.51, 35.2], [-4.67, 2.06, 34.87], [-6.69, -1.18, 33.8], [-3.65, -1.06, 33.03], [-8.31, -3.73, 32.96], [-2.93, -9.19, 32.1], [-4.75, -3.38, 30.89], [-5.73, 0.77, 30.63], [-8.2, -3.97, 29.94], [-2.48, -9.44, 29.07], [-6.4, -1.31, 28.38], [-3.34, -0.75, 27.63], [-5.98, -4.53, 27.28]], "largest_force_eV_per_A": 0.044}, "notes_on_the_results": {"warnings": ["The joined cell has rearranged, moving an atom of Sr in Sr₂Si by 1.4 Å, and another search could end elsewhere."]}, "run_times": ["structure search with the learned potential PET-MAD and D3 (216 atoms): 750 s on 16 vCPUs (AMD EPYC).", "r²SCAN+rVV10 potentials and edges of a bulk crystal in our DFT code, 2 runs (12 atoms): 6 s each on 16 vCPUs (AMD EPYC).", "HSE06 band edges of a bulk crystal in our DFT code, 2 runs (12 atoms): 10 to 11 s each on 16 vCPUs (AMD EPYC).", "r²SCAN+rVV10 relaxation of a slab in our DFT code, 3 runs (72 to 216 atoms): 66 to 1,553 s each on 16 vCPUs (Intel Xeon).", "r²SCAN+rVV10 single point of a slab in our DFT code, 3 runs (72 to 216 atoms): 49 to 662 s each on 16 vCPUs (Intel Xeon)."]}